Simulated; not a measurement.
{"series": "Pairs of C on a site of Si with a defect between the sites in silicon, at the charge 0", "what_changes": "the partner", "about": "These values are gathered from the members' own records, and the series may have further members that aren't given here. A pair of members is compared in the methods that have both. The methods disagree on it if two put it in opposite orders, each by more than any stated margin, and it's otherwise too close to tell if one is within that margin. Signs are counted likewise. A percentage is null where the mean size is within the margin. Agreement between methods doesn't show that they're right.", "quantities": [{"quantity": "the relaxation volume, in Å³", "methods_and_checks": ["Plane-wave PAW DFT, from supercells' stresses, with each method on its own lattice. Against measurements, and as a share of their mean size, HSE06 missed the volumes of 12 dopants in Si, Ge, GaAs and diamond by 20% on average, the pressure shifts of 16 levels in Si, Ge, GaAs and InP by 19%, and the traceless dipoles of 6 defects in Si and diamond by 26%, with every clear sign right. Most of those levels' shifts are largely the band's own. No other host was checked, and so no oxide or nitride."], "members": [{"member": "an interstitial C", "HSE06": -6.8, "DD-r²SCAN": -6.7, "r²SCAN": -6.8}, {"member": "an interstitial Co", "HSE06": -23.9, "DD-r²SCAN": -23.9, "r²SCAN": -24.4}, {"member": "an interstitial Cr", "HSE06": -7.6, "DD-r²SCAN": -8.0, "r²SCAN": -8.7}, {"member": "an interstitial H", "HSE06": -10.3, "DD-r²SCAN": -10.3, "r²SCAN": -10.4}, {"member": "an interstitial N", "HSE06": -20.7, "DD-r²SCAN": -20.2, "r²SCAN": -20.2}, {"member": "an interstitial O", "HSE06": -14.1, "DD-r²SCAN": -13.8, "r²SCAN": -13.8}], "agreement": {"margin": 0.7, "all methods": {"on_each_member's_sign": {"agree": 6, "disagree": 0}, "on_each_pair's_order": {"agree": 15, "disagree": 0}}, "DD-r²SCAN against HSE06": {"on_each_member's_sign": {"agree": 6, "disagree": 0}, "on_each_pair's_order": {"agree": 15, "disagree": 0}, "mean_difference": 0.0833, "mean_absolute_difference_as_percent_of_the_mean_size": 1.6, "mean_absolute_difference_in_changes_between_members_as_percent_of_their_mean_size": 4.3}, "r²SCAN against HSE06": {"on_each_member's_sign": {"agree": 6, "disagree": 0}, "on_each_pair's_order": {"agree": 15, "disagree": 0}, "mean_difference": -0.15, "mean_absolute_difference_as_percent_of_the_mean_size": 3.0, "mean_absolute_difference_in_changes_between_members_as_percent_of_their_mean_size": 8.2}}}]}